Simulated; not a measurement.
{"formula": "Li5ThO5", "space_group": "C2/m", "property": "magnetic ground state among collinear orders", "method": {"name": "r²SCAN", "program": "dft", "known_error": "On oxides and halides that come out as metals without a U in our tests, it told rightly whether a magnet has a net moment or is an antiferromagnet in 25 of 44, and gave moments to 32 of 38 that have no magnetic order. Its competing phases and elements may have used any of our builds. Put on one zero, their energies agreed within 0.13 meV per atom in nine of ten, but about one magnetic run in fifty ended in another state."}, "notes": ["The moments are spins alone, and a site's is that within a sphere whose radius is about 0.4 of its atom's shortest bond.", "A label such as O1 counts that element's sites, in the structure's order.", "The values with spin–orbit coupling rest on a further run, with no atom moved and the spins started along c. All the others leave it out.", "r²SCAN can give a metal moments that are too large, or that the real one lacks, and can choose the wrong order."], "caution": "Some of these results are doubtful; see the notes after them.", "values": {"magnetic_order": "ferromagnetic", "kind_of_order_is_decided_in_this_method": false, "net_moment_μB_per_formula_unit": 1.0, "magnetisation_T": 0.088, "site_moments_μB": {"Th": 0.09, "O1": 0.13, "O2": 0.04, "O3": 0.31}, "spin_polarisation_at_fermi_level_percent": -98, "whole_band_gap_of_the_insulating_spin_eV": 3.99, "with_spin_orbit": {"sizes_of_spin_moments_μB": {"O": {"from": 0.01, "to": 0.26}}, "net_spin_moment_μB_per_formula_unit": 0.72}, "without_it_on_the_same_k_points": {"sizes_of_spin_moments_μB": {"O": {"from": 0.04, "to": 0.31}}, "net_spin_moment_μB_per_formula_unit": 1.0}, "list_of_orders": [{"order": "parallel spins", "energy_meV_per_magnetic_atom": 0}, {"order": "spins opposed in none of the O3–O3 pairs at 2.98 Å, all at 5.19 Å and all at 5.51 Å", "energy_meV_per_magnetic_atom": 2.3}, {"order": "spins opposed in half of the O3–O3 pairs at 2.98 Å, half at 5.19 Å and all at 5.51 Å", "energy_meV_per_magnetic_atom": 9.2}, {"order": "spins opposed in half of the O3–O3 pairs at 2.98 Å, half at 5.19 Å and none at 5.51 Å", "energy_meV_per_magnetic_atom": 9.2}, {"order": "spins opposed in all of the O3–O3 pairs at 2.98 Å, none at 5.19 Å and all at 5.51 Å", "energy_meV_per_magnetic_atom": 10.8}]}, "structure": {"cell": {"a": 10.544, "b": 4.479, "c": 6.284, "beta": 116.26}, "sites": [["Li", "2a", 0, 0, 0], ["Li", "4i", 0.2729, 0, 0.1667], ["Li", "4i", 0.3119, 0, 0.6368], ["Th", "2c", 0, 0, 0.5], ["O", "2d", 0, 0.5, 0.5], ["O", "4i", 0.1445, 0, 0.3097], ["O", "4i", 0.1986, 0, 0.8262]], "relaxed_in": "r²SCAN", "starting_structure": "a guess, made by putting other elements into a known structure and scaling its cell"}, "ground_state": {"method": "r²SCAN", "program": "dft", "energy_above_hull_meV_per_atom": 192}, "notes_on_the_results": {"notes": ["By their coarse meshes of k-points, the list's energies can be several meV off.", "The polarisation is averaged over about 0.1 eV, and is negative since it favours the minority spin.", "The magnetic order is undecided, since the lowest states are too close to rank with confidence. One of them has opposed spins and no net moment, and the values are for another.", "This is the lowest state found from 19 collinear starts. The list's distances and energies, per magnetic atom, are from rougher runs with fewer k-points, on the structure relaxed from parallel spins. With the full k-points, and relaxed only where that promised a gain, the best other state lies 3.3 meV per magnetic atom higher. The list leaves out further states, from +13.1 up. The atoms that count as magnetic here are 2/5 of the O.", "The ground state's Fermi level lies about 0.4 eV below a gap of about 3.5 eV, with 1 hole between them for every 11 atoms. It is a half-metal, with its gap in the majority spin. The crystal's carriers and moments are those of holes in its anions' p bands. A functional without exact exchange spreads such holes too far, and so can a hybrid on the same symmetric structure. A real crystal would probably trap them, on single anions or in bonds between two, and not be a magnetic metal."]}}